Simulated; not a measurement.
{"material": "P-3m1 SrMg₂N₂(0001) on I-42d CuAlS₂(101)", "family": "junctions of semiconductors and insulators", "design": {"substrate": "CuAlS2", "film": "SrMg2N2", "fit": 1}, "method": "One abrupt interface between two stoichiometric slabs in vacuum, at 0 K, with the film strained to the substrate. Indices are on the axes of each space group's standard setting. Each crystal was relaxed beforehand in r²SCAN+rVV10 in VASP. The learned potential PET-MAD ranked its faces and endings, and with D3 chose the arrangement, and but for magnetic metals and some other magnets set the film's thinning and inner displacements and each slab's far face, which DFT holds as they are. r²SCAN+rVV10 in our DFT code (PAW, 480 eV, dipole correction) relaxed up to 6 Å on each side of the interface, and the same atoms of each slab alone, for up to three pairs of endings. The values are those of the pair with the highest work of separation less the cost of its two cuts, which is the potential's less what the bare slabs gain in DFT. Band edges are those of the unstrained bulk crystals in HSE06, plus any spin–orbit shift from r²SCAN in VASP, lined up by the atoms' potentials in each slab's middle, and followed to the interface along any field there.", "check_against_measurements": {"summary": "The valence offsets were compared with published measurements on 103 pairs, whatever face was measured, and the conduction offsets on 40, many of them derived from measured gaps. They were 0.91 and 0.93 eV off (root mean square). Half of the valence offsets were within 0.38 eV, but 19 missed by over 1 eV, and the worst by 3.9 eV. Sorted afterwards, those with a face that is said to be made neutral by a partly filled plane, or with a warning of a field, did no better than predicting no change, and those with a gap of over 6 eV were about 1.2 eV off. The work and the dipole are unchecked. About a fifth of the library was added after this comparison: most of its magnets, ordered alloys and semimetals, every crystal of over 24 atoms, and those with Pr, Nd or a noble gas.", "properties": {"valence offset": {"bar": "missed, with a mean error in a change of 0.92 eV, against a bar of 0.35 and 1.76 for predicting no change", "least_change_taken_as_resolved": "0.95 eV"}, "conduction offset": {"bar": "missed, with a mean error in a change of 0.70 eV, against a bar of 0.35 and 1.42 for predicting no change", "least_change_taken_as_resolved": "0.95 eV"}}}, "known_limit": "Our DFT code often warns that a k-mesh, which is shifted off Γ, lacks the crystal's symmetry. For 107 bulk crystals with that warning, the HSE06 gaps were within 0.1 eV of VASP's. Its effect on the slabs is untested.", "warnings": ["Nothing tests how far the two crystals would react in time, or whether this interface could be grown. Other faces, endings or oxygen contents can give very different values."], "caution": "Some of these results are doubtful; see the notes after them.", "substrate": {"formula": "CuAlS2", "space_group": "I-42d", "lattice_lengths_A": [5.277, 5.277, 10.446], "face": "(101)", "cells_in_the_ending": 1, "outer_planes_before_relaxing": "S, Al at 0.6 Å, S at 1.1 Å, Al at 1.7 Å", "on_the_relaxed_bare_face": "each element's outermost atom lies at a depth of 0.0 Å for S, 1.2 Å for Al and 2.8 Å for Cu", "hse06_gap_eV": 3.14, "r2scan_rvv10_gap_without_spin_orbit_coupling_eV": 2.24, "spin_orbit_coupling_included": true, "bare_ionisation_energy_eV": 6.51, "bare_electron_affinity_eV": 3.37}, "film": {"formula": "SrMg2N2", "space_group": "P-3m1", "lattice_lengths_A": [3.603, 3.603, 6.334], "face": "(0001)", "cells_in_the_ending": 1, "outer_planes_before_relaxing": "Mg, N at 0.6 Å, Sr at 2.3 Å", "on_the_relaxed_bare_face": "each element's outermost atom lies at a depth of 0.0 Å for Mg, 0.6 Å for N and 2.3 Å for Sr", "note": "The lattice lengths are the unstrained crystal's, and the bare levels the strained film's.", "hse06_gap_eV": 2.95, "r2scan_rvv10_gap_without_spin_orbit_coupling_eV": 2.42, "spin_orbit_coupling_included": true, "bare_ionisation_energy_eV": 4.05, "bare_electron_affinity_eV": 1.1}, "fit": "8 cells of SrMg₂N₂(0001) on 3 of CuAlS₂(101), with [1-100] along [11-1], in 92.6 Å² and 216 atoms; the film is strained by +2.9% and +0.1% in the plane and −0.7% along its normal", "values": {"valence_offset_eV": -0.11, "conduction_offset_eV": -0.3, "work_of_separation_J_per_m2": 1.38, "shortest_distance_across_A": 1.79, "interface_dipole_eV": -2.57, "alignment": "between types I and II, as the two valence edges are nearly level"}, "standard_errors": {}, "definitions": {"valence_offset_eV": "The film's valence edge less the substrate's.", "conduction_offset_eV": "The film's conduction edge less the substrate's.", "work_of_separation_J_per_m2": "The energy to part the interface into two relaxed slabs, with the film still strained.", "shortest_distance_across_A": "The shortest distance between an atom of the substrate and one of the film.", "interface_dipole_eV": "How far joining raises the film's levels against the substrate's, from where a common vacuum level puts them."}, "search": ["the learned potential PET-MAD, with D3's dispersion, relaxed 32 placings of 2 pairs of endings, and has a work of separation of 1.45 J/m² for this one", "CuAlS₂ ends, before relaxing and in one cell of its face, in S, Al at 0.6 Å, S at 1.1 Å, Al at 1.7 Å", "SrMg₂N₂ ends, before relaxing and in one cell of its face, in Mg, N at 0.6 Å, Sr at 2.3 Å"], "other_endings": ["in the same DFT with CuAlS₂ ending in Cu, S at 0.6 Å, Cu at 1.2 Å, S at 1.8 Å, which ranks 0.37 J/m² behind: valence offset +0.90 eV, conduction offset +0.71 eV, dipole −1.30 eV and work of separation 1.01 J/m², with a bare ionisation energy of 6.24 eV for CuAlS₂ and N–Cu nearest across (its joined cell's furthest atom, of Cu, moved 0.99 Å)"], "bonding": "shortest distance across 1.79 Å (N–Al, the film's atom first); contacts within 1.17 times their covalent radii and 0.7 Å of both atoms' shortest: N–Al 3.2 per nm² at 1.79–1.84 Å, Mg–S 8.6 per nm² at 2.49–2.72 Å", "structure": {"cell_A": [[-2.639, 5.852, 0.0], [-13.193, -5.852, 0.0], [0.0, 0.0, 50.4]], "symbols": "Cu S Cu S Al S Al S Cu S Cu S Al S Al S Cu S Cu S Al S Al S Cu S Cu S Al S Al S Cu S Cu S Al S Al S Cu S Cu S Al S Al S Cu S Cu S Al S Al S Cu S Cu S Al S Al S Cu S Cu S Al S Al S Cu S Cu S Al S Al S Cu S Cu S Al S Al S Cu S Cu S Al S Al S Mg N Sr N Mg Mg N Sr N Mg Mg N Sr N Mg Mg N Sr N Mg Mg N Sr N Mg Mg N Sr N Mg Mg N Sr N Mg Mg N Sr N Mg Mg N Sr N Mg Mg N Sr N Mg Mg N Sr N Mg Mg N Sr N Mg Mg N Sr N Mg Mg N Sr N Mg Mg N Sr N Mg Mg N Sr N Mg Mg N Sr N Mg Mg N Sr N Mg Mg N Sr N Mg Mg N Sr N Mg Mg N Sr N Mg Mg N Sr N Mg Mg N Sr N Mg Mg N Sr N Mg", "substrate_atoms": 96, "positions_from_the_learned_potential_A": [[-5.37, 2.68, 7.47], [-4.29, -1.87, 6.86], [-2.96, -0.6, 8.1], [-9.12, 1.53, 8.4], [-7.83, 3.39, 8.81], [-3.89, 5.11, 9.52], [-5.29, 1.06, 10.1], [-6.61, 2.8, 10.66], [-5.28, 4.57, 11.26], [-9.27, 0.47, 11.86], [-7.92, 2.23, 12.45], [-3.96, 4.01, 13.07], [-5.28, -0.1, 13.62], [-6.56, 1.66, 14.21], [-5.28, 3.42, 14.8], [-3.96, -0.68, 15.36], [-7.92, 1.09, 15.98], [-3.99, 2.85, 16.57], [-5.28, -1.24, 17.16], [-6.6, 0.54, 17.78], [-5.28, 2.28, 18.33], [-6.56, 4.04, 18.92], [-2.65, -0.03, 19.51], [-9.18, 1.77, 20.04], [-5.23, -2.31, 20.81], [-3.99, 5.19, 21.24], [-5.36, 1.23, 22.02], [-6.81, 2.9, 22.79], [-2.75, -1.2, 22.91], [-9.43, 0.72, 23.78], [-8.49, 2.73, 24.54], [-3.89, 4.08, 24.47], [-13.29, -3.17, 7.47], [-14.85, -1.87, 6.86], [-13.52, -0.6, 8.1], [-3.85, 1.53, 8.4], [-2.55, 3.39, 8.81], [-11.8, -0.74, 9.52], [-13.2, -4.79, 10.1], [-1.33, 2.8, 10.66], [-13.19, -1.28, 11.26], [-3.99, 0.47, 11.86], [-2.64, 2.23, 12.45], [-11.87, -1.84, 13.07], [-2.64, 5.75, 13.62], [-1.28, 1.66, 14.21], [-13.19, -2.43, 14.8], [-14.51, -0.68, 15.36], [-2.64, 1.09, 15.98], [-11.91, -3.0, 16.57], [-2.64, 4.61, 17.16], [-1.32, 0.54, 17.78], [-13.19, -3.57, 18.33], [-14.48, -1.81, 18.92], [-13.19, -0.05, 19.49], [-4.02, 1.68, 20.13], [-2.62, 3.41, 20.68], [-11.8, -0.63, 21.16], [-12.99, -4.94, 22.05], [-1.24, 2.72, 22.37], [-13.04, -1.44, 22.84], [-3.86, 0.61, 23.71], [-2.42, 2.35, 24.28], [-11.62, -2.19, 24.39], [-8.01, -3.17, 7.47], [-9.57, -1.87, 6.86], [-8.24, -0.6, 8.1], [-11.76, -4.33, 8.4], [-10.47, -2.46, 8.81], [-6.53, -0.74, 9.52], [-10.56, 1.06, 10.1], [-9.25, -3.05, 10.66], [-7.92, -1.28, 11.26], [-14.55, 0.47, 11.86], [-10.55, -3.62, 12.45], [-6.6, -1.84, 13.07], [-10.55, -0.1, 13.62], [-11.84, 1.66, 14.21], [-7.92, -2.43, 14.8], [-9.24, -0.68, 15.36], [-13.19, 1.09, 15.98], [-9.27, 2.85, 16.57], [-10.55, -1.24, 17.16], [-11.87, 0.54, 17.78], [-10.55, 2.28, 18.33], [-9.2, -1.81, 18.92], [-7.94, -0.02, 19.45], [-11.88, -4.2, 20.11], [-10.49, -2.48, 20.72], [-6.65, -0.51, 21.2], [-10.46, 1.12, 21.78], [-9.13, -2.97, 22.49], [-8.22, -0.92, 22.77], [-14.19, 0.27, 23.77], [-10.06, -3.93, 24.46], [-6.77, -1.09, 24.44], [-3.0, -1.13, 43.54], [-1.78, 0.57, 42.96], [-3.53, 4.47, 41.2], [-2.98, -1.16, 39.43], [-1.78, 0.55, 38.88], [-2.98, -1.17, 37.24], [-1.78, 0.55, 36.68], [-3.54, 4.44, 34.92], [-2.98, -1.17, 33.15], [-1.78, 0.55, 32.59], [-3.0, -1.19, 30.97], [-1.79, 0.53, 30.41], [-3.57, 4.49, 28.7], [-3.08, -1.1, 27.06], [-1.56, 0.17, 26.16], [-6.29, -2.6, 43.54], [-5.08, -0.89, 42.96], [-6.83, 3.0, 41.2], [-6.28, -2.63, 39.43], [-5.08, -0.91, 38.88], [-6.28, -2.63, 37.24], [-5.07, -0.92, 36.68], [-6.83, 2.98, 34.92], [-6.28, -2.63, 33.15], [-5.08, -0.91, 32.59], [-6.29, -2.68, 30.96], [-5.08, -0.92, 30.41], [-6.88, 2.96, 28.57], [-8.56, 2.67, 26.37], [-4.77, -0.39, 26.01], [-5.96, 1.06, 43.54], [-4.75, 2.77, 42.96], [-3.86, 0.81, 41.2], [-5.95, 1.03, 39.43], [-4.75, 2.75, 38.88], [-5.95, 1.02, 37.24], [-4.74, 2.74, 36.68], [-3.87, 0.79, 34.92], [-5.95, 1.03, 33.15], [-4.75, 2.75, 32.59], [-5.95, 1.04, 30.97], [-4.75, 2.73, 30.4], [-3.89, 0.75, 28.69], [-5.84, 1.08, 26.99], [-5.48, 2.92, 26.03], [-9.59, -4.06, 43.54], [-8.38, -2.35, 42.96], [-10.13, 1.54, 41.2], [-9.58, -4.09, 39.43], [-8.37, -2.38, 38.88], [-9.58, -4.1, 37.24], [-8.37, -2.38, 36.68], [-10.13, 1.52, 34.92], [-9.58, -4.09, 33.15], [-8.37, -2.38, 32.59], [-9.56, -4.1, 30.93], [-8.34, -2.41, 30.38], [-10.04, 1.35, 28.52], [-11.89, 1.67, 26.08], [-8.16, -2.39, 26.13], [-9.26, -0.4, 43.54], [-8.05, 1.3, 42.96], [-7.16, -0.65, 41.2], [-9.25, -0.43, 39.43], [-8.04, 1.28, 38.88], [-9.25, -0.44, 37.24], [-8.04, 1.28, 36.68], [-7.16, -0.68, 34.92], [-9.25, -0.44, 33.15], [-8.04, 1.28, 32.59], [-9.28, -0.47, 30.94], [-8.05, 1.25, 30.37], [-7.13, -0.7, 28.79], [-9.09, -0.71, 27.09], [-7.82, 0.7, 26.22], [-12.89, -5.52, 43.54], [-11.68, -3.82, 42.96], [-13.43, 0.08, 41.2], [-12.88, -5.55, 39.43], [-11.67, -3.84, 38.88], [-12.88, -5.56, 37.24], [-11.67, -3.84, 36.68], [-13.43, 0.06, 34.92], [-12.88, -5.56, 33.15], [-11.67, -3.84, 32.59], [-12.85, -5.57, 30.96], [-11.67, -3.84, 30.42], [-13.43, 0.09, 28.55], [-12.88, -5.64, 27.11], [-12.72, -3.7, 26.07], [-12.56, -1.87, 43.54], [-11.35, -0.16, 42.96], [-10.46, -2.12, 41.2], [-12.55, -1.9, 39.43], [-11.34, -0.18, 38.88], [-12.55, -1.9, 37.24], [-11.34, -0.18, 36.68], [-10.46, -2.14, 34.92], [-12.55, -1.9, 33.15], [-11.34, -0.18, 32.59], [-12.54, -1.88, 30.92], [-11.31, -0.16, 30.38], [-10.5, -2.23, 28.53], [-12.59, -1.81, 27.24], [-11.09, -0.39, 26.05], [-2.67, 2.52, 43.54], [-14.65, -1.62, 42.96], [-13.76, -3.58, 41.2], [-2.65, 2.49, 39.43], [-14.64, -1.64, 38.88], [-2.65, 2.49, 37.24], [-14.64, -1.65, 36.68], [-13.76, -3.6, 34.92], [-2.65, 2.49, 33.15], [-14.64, -1.64, 32.59], [-2.66, 2.49, 30.98], [-14.66, -1.66, 30.42], [-13.75, -3.59, 28.72], [-1.62, 2.29, 25.87], [-14.42, -1.37, 26.14]], "relaxed_positions_A": [[-5.37, 2.68, 7.47], [-4.29, -1.87, 6.86], [-2.96, -0.6, 8.1], [-9.12, 1.53, 8.4], [-7.83, 3.39, 8.81], [-3.89, 5.11, 9.52], [-5.29, 1.06, 10.1], [-6.61, 2.8, 10.66], [-5.28, 4.57, 11.26], [-9.27, 0.47, 11.86], [-7.92, 2.23, 12.45], [-3.96, 4.01, 13.07], [-5.28, -0.1, 13.62], [-6.56, 1.66, 14.21], [-5.28, 3.42, 14.8], [-3.96, -0.68, 15.36], [-7.92, 1.09, 15.98], [-3.99, 2.85, 16.57], [-5.28, -1.24, 17.16], [-6.6, 0.54, 17.78], [-5.28, 2.28, 18.33], [-6.56, 4.04, 18.92], [-2.65, -0.03, 19.51], [-9.18, 1.75, 20.04], [-5.22, -2.33, 20.8], [-3.99, 5.17, 21.23], [-5.39, 1.25, 22.0], [-6.82, 2.91, 22.82], [-2.75, -1.2, 22.91], [-9.42, 0.72, 23.77], [-8.51, 2.71, 24.6], [-3.89, 4.09, 24.48], [-13.29, -3.17, 7.47], [-14.85, -1.87, 6.86], [-13.52, -0.6, 8.1], [-3.85, 1.53, 8.4], [-2.55, 3.39, 8.81], [-11.8, -0.74, 9.52], [-13.2, -4.79, 10.1], [-1.33, 2.8, 10.66], [-13.19, -1.28, 11.26], [-3.99, 0.47, 11.86], [-2.64, 2.23, 12.45], [-11.87, -1.84, 13.07], [-2.64, 5.75, 13.62], [-1.28, 1.66, 14.21], [-13.19, -2.43, 14.8], [-14.51, -0.68, 15.36], [-2.64, 1.09, 15.98], [-11.91, -3.0, 16.57], [-2.64, 4.61, 17.16], [-1.32, 0.54, 17.78], [-13.19, -3.57, 18.33], [-14.48, -1.81, 18.92], [-13.19, -0.05, 19.5], [-4.02, 1.67, 20.12], [-2.62, 3.4, 20.68], [-11.8, -0.64, 21.16], [-13.0, -4.94, 22.03], [-1.23, 2.72, 22.38], [-13.03, -1.45, 22.85], [-3.85, 0.62, 23.69], [-2.42, 2.36, 24.29], [-11.62, -2.19, 24.41], [-8.01, -3.17, 7.47], [-9.57, -1.87, 6.86], [-8.24, -0.6, 8.1], [-11.76, -4.33, 8.4], [-10.47, -2.46, 8.81], [-6.53, -0.74, 9.52], [-10.56, 1.06, 10.1], [-9.25, -3.05, 10.66], [-7.92, -1.28, 11.26], [-14.55, 0.47, 11.86], [-10.55, -3.62, 12.45], [-6.6, -1.84, 13.07], [-10.55, -0.1, 13.62], [-11.84, 1.66, 14.21], [-7.92, -2.43, 14.8], [-9.24, -0.68, 15.36], [-13.19, 1.09, 15.98], [-9.27, 2.85, 16.57], [-10.55, -1.24, 17.16], [-11.87, 0.54, 17.78], [-10.55, 2.28, 18.33], [-9.2, -1.81, 18.92], [-7.93, -0.02, 19.46], [-11.88, -4.2, 20.1], [-10.49, -2.48, 20.71], [-6.65, -0.53, 21.21], [-10.49, 1.15, 21.78], [-9.14, -2.96, 22.5], [-8.2, -0.92, 22.79], [-14.19, 0.26, 23.76], [-10.06, -3.94, 24.47], [-6.77, -1.1, 24.48], [-3.0, -1.14, 43.56], [-1.79, 0.57, 42.99], [-3.54, 4.46, 41.23], [-2.99, -1.17, 39.45], [-1.78, 0.55, 38.9], [-2.99, -1.17, 37.27], [-1.78, 0.55, 36.71], [-3.54, 4.44, 34.94], [-2.99, -1.17, 33.17], [-1.78, 0.55, 32.61], [-3.01, -1.2, 30.98], [-1.79, 0.53, 30.42], [-3.58, 4.51, 28.73], [-3.1, -1.07, 27.06], [-1.56, 0.18, 26.17], [-6.3, -2.6, 43.56], [-5.09, -0.89, 42.99], [-6.84, 3.0, 41.23], [-6.29, -2.63, 39.45], [-5.08, -0.91, 38.9], [-6.29, -2.64, 37.27], [-5.08, -0.92, 36.71], [-6.84, 2.98, 34.94], [-6.29, -2.63, 33.17], [-5.08, -0.91, 32.61], [-6.29, -2.68, 30.98], [-5.08, -0.92, 30.42], [-6.89, 2.96, 28.56], [-8.64, 2.61, 26.43], [-4.74, -0.31, 25.98], [-5.97, 1.06, 43.56], [-4.76, 2.76, 42.99], [-3.87, 0.81, 41.23], [-5.96, 1.03, 39.45], [-4.75, 2.74, 38.9], [-5.96, 1.02, 37.27], [-4.75, 2.74, 36.71], [-3.87, 0.78, 34.94], [-5.96, 1.02, 33.17], [-4.75, 2.74, 32.61], [-5.96, 1.05, 30.99], [-4.75, 2.73, 30.42], [-3.91, 0.75, 28.71], [-5.84, 1.12, 26.99], [-5.47, 2.95, 26.03], [-9.6, -4.06, 43.56], [-8.39, -2.36, 42.99], [-10.14, 1.54, 41.23], [-9.58, -4.09, 39.45], [-8.38, -2.38, 38.9], [-9.59, -4.1, 37.27], [-8.38, -2.38, 36.71], [-10.14, 1.52, 34.94], [-9.59, -4.1, 33.17], [-8.38, -2.38, 32.61], [-9.56, -4.1, 30.96], [-8.34, -2.4, 30.41], [-10.05, 1.34, 28.5], [-11.91, 1.65, 26.09], [-8.19, -2.41, 26.16], [-9.27, -0.41, 43.56], [-8.06, 1.3, 42.99], [-7.17, -0.66, 41.23], [-9.25, -0.44, 39.45], [-8.05, 1.28, 38.9], [-9.26, -0.44, 37.27], [-8.05, 1.28, 36.71], [-7.17, -0.68, 34.94], [-9.26, -0.44, 33.17], [-8.05, 1.28, 32.61], [-9.29, -0.47, 30.96], [-8.05, 1.25, 30.38], [-7.15, -0.71, 28.81], [-9.09, -0.72, 27.13], [-7.82, 0.68, 26.25], [-12.9, -5.53, 43.56], [-11.68, -3.82, 42.99], [-13.43, 0.08, 41.23], [-12.88, -5.56, 39.45], [-11.68, -3.84, 38.9], [-12.88, -5.56, 37.27], [-11.68, -3.84, 36.71], [-13.44, 0.05, 34.94], [-12.88, -5.56, 33.17], [-11.68, -3.84, 32.61], [-12.85, -5.56, 30.98], [-11.68, -3.84, 30.44], [-13.43, 0.1, 28.56], [-12.9, -5.64, 27.14], [-12.73, -3.69, 26.09], [-12.57, -1.87, 43.56], [-11.35, -0.16, 42.99], [-10.46, -2.12, 41.23], [-12.55, -1.9, 39.45], [-11.35, -0.18, 38.9], [-12.55, -1.9, 37.27], [-11.35, -0.19, 36.71], [-10.47, -2.14, 34.94], [-12.55, -1.9, 33.17], [-11.35, -0.18, 32.61], [-12.54, -1.87, 30.94], [-11.32, -0.16, 30.4], [-10.52, -2.23, 28.56], [-12.61, -1.8, 27.27], [-11.11, -0.4, 26.07], [-2.67, 2.52, 43.56], [-14.65, -1.63, 42.99], [-13.76, -3.58, 41.23], [-2.66, 2.49, 39.45], [-14.65, -1.65, 38.9], [-2.66, 2.48, 37.27], [-14.64, -1.65, 36.71], [-13.77, -3.6, 34.94], [-2.66, 2.49, 33.17], [-14.65, -1.65, 32.61], [-2.67, 2.49, 31.0], [-14.67, -1.66, 30.44], [-13.75, -3.59, 28.74], [-1.63, 2.3, 25.89], [-14.43, -1.36, 26.16]], "largest_force_eV_per_A": 0.028}, "notes_on_the_results": {"warnings": ["The joined cell has rearranged, moving an atom of N in SrMg₂N₂ by 1.4 Å, and another search could end elsewhere."]}, "run_times": ["structure search with the learned potential PET-MAD and D3 (216 atoms): 460 s on 16 vCPUs (AMD EPYC).", "r²SCAN+rVV10 potentials and edges of a bulk crystal in our DFT code, 2 runs (5 to 8 atoms): 6 s each on 16 vCPUs (AMD EPYC).", "HSE06 band edges of a bulk crystal in our DFT code, 2 runs (5 to 8 atoms): 9 to 15 s each on 16 vCPUs (AMD EPYC, Intel Xeon).", "r²SCAN+rVV10 relaxation of a slab in our DFT code, 5 runs (96 to 216 atoms): 98 to 1,446 s each on 16 vCPUs (AMD EPYC, Intel Xeon).", "r²SCAN+rVV10 single point of a slab in our DFT code, 5 runs (96 to 216 atoms): 46 to 476 s each on 16 vCPUs (AMD EPYC, Intel Xeon)."]}